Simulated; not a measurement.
{"formula": "Ag2Nb2(P2O7)3", "space_group": "P6_3/m", "property": "effective masses", "method": {"name": "r²SCAN without spin–orbit coupling or phonons, as the bare bands' conductivity masses, averaged over each edge's carriers at 300 K", "program": "The DFT code and BoltzTraP2 26.3.1"}, "notes": ["A carrier's mass is the harmonic mean over directions.", "The distance to the next band is the least at one k-point, among the states within 0.1 eV of the edge.", "A density-of-states mass gives the effective density of states at 300 K, and can lie under the conductivity mass where a band isn't parabolic.", "Values are capped at 50 mₑ. A heavier mass is only rough, and the interpolation's noise can make it far too light.", "The remaining notes are on the crystal's structure and ground state.", "r²SCAN puts Cu's and Ag's filled d levels too high, so such a compound's gap is typically 0.8 to 1.5 eV too narrow, and can close."], "caution": "Some of these results are doubtful; see the notes after them.", "structure": {"cell": {"a": 9.076, "c": 12.809}, "sites": [["Ag", "2a", 0, 0, 0.25], ["Ag", "2b", 0, 0, 0], ["Nb", "4f", "1/3", "2/3", 0.0213], ["P", "12i", 0.0201, 0.3653, 0.635], ["O", "6h", 0.4438, 0.3963, 0.25], ["O", "12i", 0.059, 0.2263, 0.6276], ["O", "12i", 0.1378, 0.5222, 0.5689], ["O", "12i", 0.1665, 0.6876, 0.1085]], "relaxed_in": "r²SCAN", "starting_structure": "a guess, made by putting other elements into another crystal's structure, and relaxing or resizing it with learned potentials"}, "values": {"electron_mass_mₑ": 2.4, "electron_masses_by_direction_mₑ": {"in the ab plane": 2.1, "along c": 3.4}, "electron_density_of_states_mass_mₑ": 2.1, "effective_density_of_conduction_states_at_300_K_per_cm3": 7.5e+19, "conduction_bottom_at": "Γ", "distance_to_the_next_conduction_band_eV": 0.0, "hole_mass_mₑ": "over 50", "hole_masses_by_direction_mₑ": {"in the ab plane": "over 50", "along c": "over 50"}, "hole_density_of_states_mass_mₑ": 33, "effective_density_of_valence_states_at_300_K_per_cm3": 4.8e+21, "valence_top_at": "Γ", "distance_to_the_next_valence_band_eV": 0.0}, "ground_state": {"method": "r²SCAN", "program": "dft", "energy_above_hull_meV_per_atom": 0, "magnetic_order": "none"}, "notes_on_the_results": {"notes": ["Holes, whose edge lies at Γ: 1100 mₑ in the ab plane and 60 along c, with a harmonic mean of 160. Their density-of-states mass, with all bands and valleys, is 33.2 mₑ. Two bands meet at the edge, to within 5 meV.", "The gap of these bands, 1.39 eV, is well under HSE06's with spin–orbit coupling, 2.50, so their edges may be other states than the real ones, or have other shapes.", "A check of the slopes at some points suggests that the interpolation makes the holes about 13% too heavy."], "on_the_method": {"known_error": "We have no test on bands as narrow as its holes', whose masses depend strongly on the functional, and whose real carriers often hop as small polarons."}}, "run_times": {"this_property": ["r²SCAN single point with band energies, 6 runs (62 atoms, 18 k-points): from 11 s (bands at 1 k-point) to 2.4 min (bands at 320 k-points) on 16 vCPUs (AMD EPYC), summing to 6.4 min.", "BoltzTraP2, band interpolation and Boltzmann transport (62 atoms, 20 bands, 52 irreducible k-points): 5 s on 4 vCPUs (AMD EPYC).", "Together these used 1.7 vCPU-hours."]}}